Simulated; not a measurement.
{"property": "how strain changes a point defect's energies", "host": "rutile GeO2", "formula": "GeO2", "defect": "Hf on a site of Ge", "symbol": "Hf_Ge", "method": "Plane-wave PAW DFT, in a supercell of 144 sites with one k-point away from Γ, Gaussian smearing of 0.01 eV and no symmetry, at 0 K and without vibrations, dispersion or spin–orbit coupling. Each charge starts from its own lowest site, structure and spin, which a search of many sites, rebonded shapes and random moves had found in r²SCAN and HSE06, without strain. HSE06 relaxed the atoms to 0.005 eV/Å without strain, and to 0.01 at each strain of the series. DD-r²SCAN and r²SCAN each moved the atoms again, without strain. Each method has its own lattice and elastic constants, and its cutoff's middle is 510 eV in HSE06, 570 eV in DD-r²SCAN and 570 eV in r²SCAN. DD-r²SCAN is a dielectric-dependent global hybrid on r²SCAN, whose 24.9% of exact exchange is the inverse of r²SCAN's optical permittivity. G₀W₀ gives only the slope of the host's gap, on r²SCAN's orbitals and lattice and among 4×4×4 k-points, and warned that its gap or screening isn't converged. Each relaxed cell was searched for lower electronic states. A strained one starts from the unstrained structure and magnetic order, so another form may come lower under strain. Dipoles come from the stress less the perfect supercell's, averaged over the defect's own symmetry.", "known_error": "Against measurements, and as a share of their mean size, HSE06 missed the volumes of 12 dopants in Si, Ge, GaAs and diamond by 20% on average, the pressure shifts of 16 levels in Si, Ge, GaAs and InP by 19%, and the traceless dipoles of 6 defects in Si and diamond by 26%, with every clear sign right. Most of those levels' shifts are largely the band's own. No other host was checked, and so no oxide or nitride.", "definitions": "Strain and stress are positive in tension. The conventional cell's a lies along x and its b in the plane of x and y, and tensors are listed as xx, yy, zz, yz, xz and xy. The elastic dipole is minus the formation energy's slope in the strain, with the atoms' chemical potentials fixed. The relaxation volume is that energy's slope in the pressure, where 1 Å³ is 6.24 meV/GPa. It's the crystal's change of volume at a fixed number of sites. An atom's listed neighbours are only its nearest, and may leave out bonds that are over about a tenth longer. Under biaxial strain the crystal is a film on the named plane with a free face, and under uniaxial stress a bar along the named direction with free sides, both by linear elasticity. The values hold only for the printed form and its copies under the host's symmetry. Any form on an unlike site or along an unlike bond wasn't strained, though it can lie close in energy and have slopes of the other sign.", "notes": [], "host_crystal": {"space_group": "P4_2/mnm", "a_b_c_Å": {"HSE06": [4.408, 4.408, 2.861], "DD-r²SCAN": [4.369, 4.369, 2.844], "r²SCAN": [4.412, 4.412, 2.87]}, "volume_per_atom_Å3": {"HSE06": 9.27, "DD-r²SCAN": 9.05, "r²SCAN": 9.31}, "bulk_modulus_GPa": {"HSE06": 244, "DD-r²SCAN": 274, "r²SCAN": 241}, "elastic_constants_in_HSE06_GPa": {"C11": 330, "C12": 179, "C13": 183, "C33": 603, "C44": 158, "C66": 261}, "band_gap_eV": {"HSE06": 3.85, "DD-r²SCAN": 5.43, "r²SCAN": 2.5}, "gap_under_pressure_meV_per_GPa": {"HSE06": 52.8, "DD-r²SCAN": 52.1, "r²SCAN": 51.4, "G₀W₀": 64.3}}, "states": [{"charge": 0, "net_spin_μB": 0, "structure_in_HSE06": {"point_group_within_0.1_Å": "mmm", "in_words": "One Hf has 6 O at 2.02 to 2.03 Å, and lies on a site of Ge, which in the perfect crystal has 6 neighbours at a mean 1.89 Å.", "nearest_atoms_Å": ["Hf 0.00 0.00 0.00", "O 0.90 -0.90 1.58", "O -0.90 0.90 -1.58", "O -1.43 -1.43 0.00", "O 1.43 1.43 0.00", "O -0.90 0.90 1.58", "O 0.90 -0.90 -1.58"]}, "Bader_charges_and_volumes_in_HSE06": "Hf +2.80 e and 9.2 Å³; the perfect host's Ge +2.64 e and 5.9 Å³; the perfect host's O -1.32 e and 11.0 Å³", "elastic_dipole_eV": {"HSE06": [14.5, 14.5, 22.1, 0.0, 0.0, 3.7], "DD-r²SCAN": [16.3, 16.3, 23.9, 0.0, 0.0, 4.0], "r²SCAN": [14.1, 14.1, 21.2, 0.0, 0.0, 3.6]}, "relaxation_volume_Å3": {"HSE06": 10.2, "DD-r²SCAN": 10.3, "r²SCAN": 10.1}, "slopes_of_the_formation_energy": {"meV_per_%_of_biaxial_strain": {"(0 0 1)": {"HSE06": -156, "DD-r²SCAN": -180, "r²SCAN": -153}}, "meV_per_%_of_strain_under_uniaxial_stress": {"[1 0 0]": {"HSE06": -43, "DD-r²SCAN": -47, "r²SCAN": -41}}}}], "agreement_of_the_methods": "Each of the defect's volumes and slopes has 3 methods. Of the 3 that aren't close to zero, they agree on every sign, and their range is a median 14% of the largest size.", "series_in_HSE06": {"hydrostatic_pressure": {"volume_change_%": [-1.5, 0.0, 1.5], "pressure_GPa": [3.84, 0.0, -3.49], "band_gap_eV": [4.052, 3.854, 3.665], "charge_0": {"change_in_formation_energy_meV": [241, 0, -227], "mean_distance_from_Hf_to_its_6_nearest_O_Å": [2.018, 2.026, 2.034]}}, "biaxial_strain_on_(0 0 1)": {"strain_%": [-2.0, -1.0, 0.0, 1.0, 2.0], "stress_GPa": [-8.97, -4.23, 0.0, 3.73, 6.98], "volume_change_per_unit_strain": 1.39, "band_gap_eV": [4.126, 3.977, 3.854, 3.756, 3.685], "charge_0": {"change_in_formation_energy_meV": [360, 168, 0, -143, -260], "mean_distance_from_Hf_to_its_6_nearest_O_Å": [2.014, 2.02, 2.026, 2.032, 2.038]}}, "uniaxial_stress_along_[1 0 0]": {"strain_%": [-1.0, 0.0, 1.0], "stress_GPa": [-2.19, 0.0, 2.19], "volume_change_per_unit_strain": 0.38, "band_gap_eV": [3.891, 3.854, 3.829], "charge_0": {"change_in_formation_energy_meV": [42, 0, -43], "mean_distance_from_Hf_to_its_6_nearest_O_Å": [2.025, 2.026, 2.028]}}}, "run_times": ["HSE06 relaxation and search for lower states of the perfect supercell, in the DFT code (144 atoms): 21 s on one H200.", "HSE06 relaxation and search for lower states, in the DFT code (144 atoms): 27 s on one H100.", "HSE06 relaxations and searches for lower states under strain of the perfect supercell, in the DFT code, 2 runs (144 atoms): 35 to 42 s each on one H200.", "HSE06 relaxations and searches for lower states under strain of the perfect supercell, in the DFT code (144 atoms): 75 s on one H100.", "HSE06 relaxations and searches for lower states under strain, in the DFT code (144 atoms): 148 s on one H100.", "DD-r²SCAN relaxation and search for lower states of the perfect supercell, in the DFT code (144 atoms): 28 s on one H200.", "DD-r²SCAN relaxation and search for lower states, in the DFT code (144 atoms): 39 s on one H100.", "r²SCAN relaxation and search for lower states of the perfect supercell, in the DFT code (144 atoms): 155 s on 8 vCPUs (Intel Xeon).", "r²SCAN relaxation and search for lower states, in the DFT code (144 atoms): 144 s on 8 vCPUs (Intel Xeon)."]}